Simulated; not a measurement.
{"formula": "Mn2Rh4GaGe", "space_group": "R-3m", "property": "magnetic ground state among collinear orders", "method": {"name": "r²SCAN", "program": "dft", "known_error": "On metals of V to Ni other than oxides and halides in our tests, it told rightly whether a magnet has a net moment or is an antiferromagnet in 82 of 96, made strong magnets' net moments 14% too large on average, and gave moments to 13 of 22 that have no magnetic order. Its competing phases and elements may have used any of our builds. Put on one zero, their energies agreed within 0.13 meV per atom in nine of ten, but about one magnetic run in fifty ended in another state."}, "notes": ["The moments are spins alone, and a site's is that within a sphere whose radius is about 0.4 of its atom's shortest bond.", "A label such as Rh1 counts that element's sites, in the structure's order.", "The polarisation is averaged over about 0.1 eV.", "Moments that are too large can reverse the polarisation's sign, as they do in iron.", "In our tests r²SCAN made most magnetic metals' net moments too large, a few by over half. A weak moment can be several times too large, and even a large one may not be real."], "caution": "Some of these results are doubtful; see the notes after them.", "values": {"magnetic_order": "ferromagnetic", "kind_of_order_is_decided_in_this_method": true, "net_moment_μB_per_formula_unit": 9.19, "magnetisation_T": 0.98, "site_moments_μB": {"Mn": 3.84, "Rh1": 0.37, "Rh2": 0.41, "Ga": -0.04}, "spin_polarisation_at_fermi_level_percent": 48, "list_of_orders": [{"order": "parallel spins", "energy_meV_per_magnetic_atom": 0}, {"order": "spins opposed in none of the Mn–Mn pairs at 4.21 Å and all at 4.31 Å", "energy_meV_per_magnetic_atom": 85}, {"order": "spins opposed in 1/6 of the Mn–Mn pairs at 4.21 Å and 1/6 at 4.31 Å", "energy_meV_per_magnetic_atom": 91}, {"order": "spins opposed in 2/3 of the Mn–Mn pairs at 4.21 Å and 2/3 at 4.31 Å", "energy_meV_per_magnetic_atom": 100}, {"order": "spins opposed in all of the Mn–Mn pairs at 4.21 Å and none at 4.31 Å", "energy_meV_per_magnetic_atom": 104}]}, "structure": {"cell": {"a": 4.261, "c": 20.856}, "sites": [["Mn", "6c", 0, 0, 0.2515], ["Rh", "6c", 0, 0, 0.1261], ["Rh", "6c", 0, 0, 0.3764], ["Ga", "3a", 0, 0, 0], ["Ge", "3b", 0, 0, 0.5]], "relaxed_in": "r²SCAN", "starting_structure": "a guess, made by putting other elements into another crystal's structure, and relaxing or resizing it with learned potentials"}, "ground_state": {"method": "r²SCAN", "program": "dft", "energy_above_hull_meV_per_atom": 0}, "notes_on_the_results": {"notes": ["By their coarse meshes of k-points, the list's energies can be several meV off.", "This is the lowest state found from ten collinear starts. The list's distances and energies, per Mn, are from rougher runs with fewer k-points, on the structure relaxed from parallel spins. With the two compared states relaxed and with the full k-points, the best other state of short period (spins opposed in 2/3 of the pairs at 4.21 Å and 2/3 at 4.31 Å) lies 96 meV per Mn higher. An order that turns over less often, as with two layers up and two down, or unevenly, as with one spin in four, lies closer to parallel spins, at +85 meV per Mn in the rougher runs, but isn't counted as the best other state. At least one more order whose period is longer than the shortest in its direction lies closer too, and isn't counted either. The list leaves out further states, from +104 up."]}}